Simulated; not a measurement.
{"formula": "Ba2Rh4Si5", "space_group": "Cmcm", "property": "plasma frequency and Fermi velocity", "method": {"name": "r²SCAN", "program": "The DFT code and BoltzTraP2 26.3.1", "known_error": "In our tests on 28 metals, its plasma frequencies missed the measured ones by 13% in the median and were mostly too high, most of all in the magnets Fe and FeSn, at 1.7 and 2.6 times the measured."}, "notes": ["BoltzTraP2 interpolated the bands from 616 irreducible k-points. The sums over the Fermi surface are at 300 K, without spin–orbit coupling. The plasma frequency is Drude's, unscreened. All electrons are taken to have one mean free path λ, which isn't calculated. Correlations that make electrons heavier are left out."], "caution": "Some of these results are doubtful; see the notes after them.", "values": {"plasma_frequency_eV": 0.89, "rms_fermi_velocity_1e5_m_per_s": 1.9, "resistivity_times_mean_free_path_1e-16_ohm_m2": 137, "lowest_plasma_frequency_eV": 0.85, "highest_plasma_frequency_eV": 0.93, "resistivity_times_mean_free_path_along_best_axis_1e-16_ohm_m2": 128, "resistivity_times_mean_free_path_along_worst_axis_1e-16_ohm_m2": 146}, "structure": {"cell": {"a": 11.097, "b": 6.622, "c": 11.332}, "sites": [["Ba", "8e", 0.2019, 0, 0], ["Rh", "8f", 0, 0.306, 0.1329], ["Rh", "8g", 0.1234, 0.6472, 0.25], ["Si", "4c", 0, 0.9707, 0.25], ["Si", "8f", 0, 0.3461, 0.5742], ["Si", "8g", 0.1864, 0.2957, 0.25]], "relaxed_in": "r²SCAN", "starting_structure": "a guess, made by putting other elements into a known structure and scaling its cell"}, "ground_state": {"method": "r²SCAN", "program": "dft", "energy_above_hull_meV_per_atom": 65, "magnetic_order": "none"}, "notes_on_the_results": {"notes": ["The plasma frequency is 0.93 eV along c, 0.89 along a and 0.85 along b, with a root mean square of 0.89. On their own k-mesh, these sums have 0.16 states per eV and atom at the Fermi level.", "The resistivity times λ is 128 × 10⁻¹⁶ Ω m² along b, 137 along c and 146 along a, with a harmonic mean of 137.", "In this method it has few carriers, whose number rests on a slight overlap of the bands, so these figures are only rough.", "The remaining notes are on the crystal's structure and ground state.", "The ground state's bands, in r²SCAN, touch or overlap only slightly, and that functional can close a real gap."]}, "run_times": {"this_property": ["r²SCAN single point with band energies, 7 runs (22 atoms, 108 k-points): from 18 s (bands at 40 k-points) to 48 s (bands at 320 k-points) on 16 vCPUs, summing to 3.7 min.", "BoltzTraP2, band interpolation and Boltzmann transport, 4 runs (22 atoms): from 2 s (8 bands, 93 irreducible k-points) to 3 s (8 bands, 616 irreducible k-points) on 4 vCPUs (AMD EPYC), summing to 10 s.", "Together these used 60 vCPU-minutes."]}}